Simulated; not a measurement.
{"formula": "Ba2CmRuO6", "space_group": "Fm-3m", "property": "magnetic ground state among collinear orders", "method": {"name": "r²SCAN", "program": "dft", "known_error": "On compounds of Ce, Yb and the actinides in our tests, it told rightly whether a magnet has a net moment or is an antiferromagnet in 29 of 41, and gave moments to 30 of 43 that have no magnetic order."}, "notes": ["The moments are spins alone, and a site's is that within a sphere whose radius is about 0.4 of its atom's shortest bond. That holds only a third to three quarters of a 4d or 5d ion's spin.", "The values with spin–orbit coupling rest on a further run, with no atom moved and the spins started along c. All the others leave it out.", "Nearly all the compounds of Cm from which the hull is built are copies of like elements' compounds, so a missing competing phase is likelier than usual.", "The fillings of the 5f orbitals in these states weren't compared, so some of the difference between them may not be a coupling of the spins.", "With spin–orbit coupling a gap in r²SCAN is usually too narrow, so it needn't be nearer the real one than the gap without.", "The magnetic orders were compared without spin–orbit coupling, which is strong on Ru, and can change which is lowest."], "caution": "Some of these results are doubtful; see the notes after them.", "values": {"magnetic_order": "ferrimagnetic", "kind_of_order_is_decided_in_this_method": true, "net_moment_μB_per_formula_unit": 4.0, "magnetisation_T": 0.31, "site_moments_μB": {"Cm": 6.15, "Ru": -1.51, "O": -0.1}, "with_spin_orbit": {"sizes_of_spin_moments_μB": {"Cm": 5.93, "Ru": 1.48}, "net_spin_moment_μB_per_formula_unit": 3.83}, "without_it_on_the_same_k_points": {"sizes_of_spin_moments_μB": {"Cm": 6.15, "Ru": 1.51}, "net_spin_moment_μB_per_formula_unit": 4.0}, "list_of_orders": [{"order": "the ground state's order (spins opposed in all of the Cm–Ru pairs at 4.24 Å and none of the Cm–Cm pairs at 6.00 Å)", "energy_meV_per_magnetic_atom": -121}, {"order": "spins opposed in 3/4 of the Cm–Ru pairs at 4.24 Å and none of the Cm–Cm pairs at 6.00 Å", "energy_meV_per_magnetic_atom": -106}, {"order": "spins opposed in 2/3 of the Cm–Ru pairs at 4.24 Å and 2/3 of the Cm–Cm pairs at 6.00 Å", "energy_meV_per_magnetic_atom": -102}, {"order": "parallel spins", "energy_meV_per_magnetic_atom": 0}]}, "structure": {"cell": {"a": 8.452}, "sites": [["Ba", "8c", 0.25, 0.25, 0.25], ["Cm", "4a", 0, 0, 0], ["Ru", "4b", 0.5, 0.5, 0.5], ["O", "24e", 0.2682, 0, 0]], "relaxed_in": "r²SCAN", "starting_structure": "a guess, made by putting other elements into another crystal's structure, with its cell estimated from like compounds, by learned potentials and a fit to DFT's volumes"}, "ground_state": {"method": "r²SCAN", "program": "dft", "energy_above_hull_meV_per_atom": 0}, "notes_on_the_results": {"notes": ["By their coarse meshes of k-points, the list's energies can be several meV off.", "Spins are opposed in all of the Cm–Ru pairs at 4.23 Å and in none of the Cm–Cm pairs at 5.98 Å. The pairs that O bridges at over 140° are Cm–O–Ru at 4.23 Å (180°), all opposed.", "This is the lowest state found from eight collinear starts. The list's distances and energies, per Cm or Ru atom, are from rougher runs with fewer k-points, on the structure relaxed from parallel spins. With the two compared states relaxed and with the full k-points, this state lies 128 meV per Cm or Ru atom below parallel spins. The list leaves out further states, from −90 up.", "Without a U, the gap in r²SCAN of a compound with moments on an open d shell can be several times too narrow."]}}